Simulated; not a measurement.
{"material": "P6/mmm Li₃N(10-10) on P4₂/nmc ZrO₂(100)", "family": "junctions of semiconductors and insulators", "design": {"substrate": "ZrO2 P4_2/nmc", "film": "Li3N", "fit": 1}, "method": "One abrupt interface between two stoichiometric slabs in vacuum, at 0 K, with the film strained to the substrate. Indices are on the axes of each space group's standard setting. Each crystal was relaxed beforehand in r²SCAN+rVV10 in VASP. The learned potential PET-MAD ranked its faces and endings, and with D3 chose the arrangement, and but for magnetic metals and some other magnets set the film's thinning and inner displacements and each slab's far face, which DFT holds as they are. r²SCAN+rVV10 in our DFT code (PAW, 480 eV, dipole correction) relaxed up to 6 Å on each side of the interface, and the same atoms of each slab alone, for up to three pairs of endings. The values are those of the pair with the highest work of separation less the cost of its two cuts, which is the potential's less what the bare slabs gain in DFT. Band edges are those of the unstrained bulk crystals in HSE06, plus any spin–orbit shift from r²SCAN in VASP, lined up by the atoms' potentials in each slab's middle, and followed to the interface along any field there.", "check_against_measurements": {"summary": "The valence offsets were compared with published measurements on 103 pairs, whatever face was measured, and the conduction offsets on 40, many of them derived from measured gaps. They were 0.91 and 0.93 eV off (root mean square). Half of the valence offsets were within 0.38 eV, but 19 missed by over 1 eV, and the worst by 3.9 eV. Sorted afterwards, those with a face that is said to be made neutral by a partly filled plane, or with a warning of a field, did no better than predicting no change, and those with a gap of over 6 eV were about 1.2 eV off. The work and the dipole are unchecked. About a fifth of the library was added after this comparison: most of its magnets, ordered alloys and semimetals, every crystal of over 24 atoms, and those with Pr, Nd or a noble gas.", "properties": {"valence offset": {"bar": "missed, with a mean error in a change of 0.92 eV, against a bar of 0.35 and 1.76 for predicting no change", "least_change_taken_as_resolved": "0.95 eV"}, "conduction offset": {"bar": "missed, with a mean error in a change of 0.70 eV, against a bar of 0.35 and 1.42 for predicting no change", "least_change_taken_as_resolved": "0.95 eV"}}}, "warnings": ["Nothing tests how far the two crystals would react in time, or whether this interface could be grown. Other faces, endings or oxygen contents can give very different values."], "caution": "Some of these results are doubtful; see the notes after them.", "substrate": {"formula": "ZrO2", "space_group": "P4_2/nmc", "lattice_lengths_A": [3.596, 3.596, 5.201], "face": "(100)", "cells_in_the_ending": 1, "outer_planes_before_relaxing": "ZrO₂, ZrO₂ at 1.8 Å", "on_the_relaxed_bare_face": "each element's outermost atom lies at a depth of 0.0 Å for O and 0.3 Å for Zr", "hse06_gap_eV": 5.69, "r2scan_rvv10_gap_without_spin_orbit_coupling_eV": 4.58, "spin_orbit_coupling_included": true, "bare_ionisation_energy_eV": 7.11, "bare_electron_affinity_eV": 1.42}, "film": {"formula": "Li3N", "space_group": "P6/mmm", "lattice_lengths_A": [3.611, 3.611, 3.853], "face": "(10-10)", "cells_in_the_ending": 1, "outer_planes_before_relaxing": "Li, LiN at 1.0 Å, Li at 2.1 Å", "on_the_relaxed_bare_face": "each element's outermost atom lies at a depth of 0.0 Å for Li and 1.1 Å for N", "note": "The lattice lengths are the unstrained crystal's, and the bare levels the strained film's.", "hse06_gap_eV": 2.01, "r2scan_rvv10_gap_without_spin_orbit_coupling_eV": 1.44, "spin_orbit_coupling_included": false, "bare_ionisation_energy_eV": 3.36, "bare_electron_affinity_eV": 1.35}, "fit": "4 cells of Li₃N(10-10) on 3 of ZrO₂(100), with [1-210] along [010], in 56.1 Å² and 227 atoms; the film is strained by +1.2% and −0.4% in the plane and +0.2% along its normal", "values": {"valence_offset_eV": 2.19, "conduction_offset_eV": -1.5, "work_of_separation_J_per_m2": 1.75, "shortest_distance_across_A": 1.74, "interface_dipole_eV": -1.56, "alignment": "straddling (type I), with the lower conduction edge in Li₃N and the higher valence edge in Li₃N"}, "standard_errors": {}, "definitions": {"valence_offset_eV": "The film's valence edge less the substrate's.", "conduction_offset_eV": "The film's conduction edge less the substrate's.", "work_of_separation_J_per_m2": "The energy to part the interface into two relaxed slabs, with the film still strained.", "shortest_distance_across_A": "The shortest distance between an atom of the substrate and one of the film.", "interface_dipole_eV": "How far joining raises the film's levels against the substrate's, from where a common vacuum level puts them."}, "search": ["the learned potential PET-MAD, with D3's dispersion, relaxed 32 placings, and has a work of separation of 1.91 J/m² for this one", "ZrO₂ ends, before relaxing and in one cell of its face, in ZrO₂, ZrO₂ at 1.8 Å", "Li₃N ends, before relaxing and in one cell of its face, in Li, LiN at 1.0 Å, Li at 2.1 Å"], "other_endings": [], "bonding": "shortest distance across 1.74 Å (Li–O, the film's atom first); contacts within 1.17 times their covalent radii and 0.7 Å of both atoms' shortest: Li–O 16.0 per nm² at 1.74–2.12 Å, N–Zr 5.3 per nm² at 2.14–2.63 Å, Li–Zr 7.1 per nm² at 2.57–2.97 Å", "structure": {"cell_A": [[3.596, 0.0, 0.0], [0.0, 15.604, 0.0], [0.0, 0.0, 57.6]], "symbols": "Zr O O Zr O O Zr O O Zr O O Zr O O Zr O O Zr O O Zr O O Zr O O Zr O O Zr O O Zr O O Zr O O Zr O O Zr O O Zr O O Zr O O Zr O O Zr O O Zr O O Zr O O Zr O O Zr O O Zr O O Zr O O Zr O O Zr O O Zr O O Zr O O Zr O O Zr O O Zr O O Zr O O Li Li N Li Li Li N Li Li Li N Li Li Li N Li Li Li N Li Li Li N Li Li Li N Li Li Li N Li Li Li N Li Li Li N Li Li Li N Li Li Li N Li Li Li N Li Li Li N Li Li Li N Li Li Li N Li Li Li N Li Li Li N Li Li Li N Li Li Li N Li Li Li N Li Li Li N Li Li Li N Li Li Li N Li Li Li N Li Li Li N Li Li Li N Li Li Li N Li Li Li N Li Li Li N Li Li Li N Li Li Li N Li", "substrate_atoms": 99, "positions_from_the_learned_potential_A": [[3.6, 2.11, 7.52], [1.8, 0.98, 7.18], [1.8, 3.43, 7.24], [1.8, 15.16, 8.79], [0.0, 0.75, 9.04], [3.59, 3.39, 9.07], [0.0, 2.55, 11.01], [1.8, 1.6, 11.0], [1.8, 4.19, 10.85], [1.8, 0.0, 12.69], [0.0, 1.04, 12.69], [0.0, 3.64, 12.69], [0.0, 2.6, 14.49], [1.8, 1.56, 14.49], [1.8, 4.16, 14.49], [1.8, 0.0, 16.29], [0.0, 1.04, 16.29], [0.0, 3.64, 16.29], [0.0, 2.6, 18.08], [1.8, 1.56, 18.08], [1.8, 4.16, 18.08], [1.8, 0.0, 19.88], [0.0, 1.04, 19.88], [0.0, 3.64, 19.88], [0.02, 2.57, 21.61], [1.81, 1.56, 21.7], [1.77, 4.18, 21.66], [1.83, 15.45, 23.55], [0.03, 1.01, 23.61], [3.55, 3.64, 23.38], [0.07, 2.55, 25.07], [1.85, 1.59, 25.49], [1.72, 4.08, 25.16], [3.6, 7.31, 7.52], [1.8, 6.18, 7.18], [1.8, 8.63, 7.24], [1.8, 4.76, 8.79], [0.0, 5.95, 9.04], [3.59, 8.59, 9.07], [0.0, 7.75, 11.01], [1.8, 6.8, 11.0], [1.8, 9.39, 10.85], [1.8, 5.2, 12.69], [0.0, 6.24, 12.69], [0.0, 8.84, 12.69], [0.0, 7.8, 14.49], [1.8, 6.76, 14.49], [1.8, 9.36, 14.49], [1.8, 5.2, 16.29], [0.0, 6.24, 16.29], [0.0, 8.84, 16.29], [0.0, 7.8, 18.08], [1.8, 6.76, 18.08], [1.8, 9.36, 18.08], [1.8, 5.2, 19.88], [0.0, 6.24, 19.88], [0.0, 8.84, 19.88], [3.59, 7.84, 21.69], [1.79, 6.77, 21.75], [1.8, 9.34, 21.68], [1.79, 5.2, 23.46], [3.58, 6.23, 23.64], [3.59, 8.85, 23.53], [3.54, 7.83, 25.42], [1.75, 6.67, 25.54], [1.8, 9.39, 25.48], [3.6, 12.51, 7.52], [1.8, 11.38, 7.18], [1.8, 13.83, 7.24], [1.8, 9.96, 8.79], [0.0, 11.15, 9.04], [3.59, 13.79, 9.07], [0.0, 12.95, 11.01], [1.8, 12.0, 11.0], [1.8, 14.59, 10.85], [1.8, 10.4, 12.69], [0.0, 11.44, 12.69], [0.0, 14.04, 12.69], [0.0, 13.0, 14.49], [1.8, 11.96, 14.49], [1.8, 14.56, 14.49], [1.8, 10.4, 16.29], [0.0, 11.44, 16.29], [0.0, 14.04, 16.29], [0.0, 13.0, 18.08], [1.8, 11.96, 18.08], [1.8, 14.56, 18.08], [1.8, 10.4, 19.88], [0.0, 11.44, 19.88], [0.0, 14.04, 19.88], [0.0, 12.96, 21.64], [1.8, 11.96, 21.61], [1.81, 14.57, 21.68], [1.8, 10.32, 23.56], [0.01, 11.4, 23.4], [0.01, 14.06, 23.41], [0.01, 12.88, 25.15], [1.81, 11.95, 24.91], [1.81, 14.38, 25.28], [0.02, 0.19, 50.42], [1.82, 2.14, 49.41], [1.82, 0.19, 49.37], [0.02, 0.19, 48.33], [1.81, 0.19, 47.3], [0.02, 2.14, 46.26], [0.02, 0.19, 46.26], [1.82, 0.19, 45.24], [0.02, 0.19, 44.19], [1.82, 2.14, 43.15], [1.82, 0.19, 43.15], [0.02, 0.19, 42.11], [1.82, 0.19, 41.06], [0.02, 2.14, 40.02], [0.02, 0.19, 40.02], [1.82, 0.19, 38.97], [0.02, 0.19, 37.92], [1.82, 2.14, 36.88], [1.82, 0.19, 36.88], [0.02, 0.19, 35.84], [1.82, 0.19, 34.79], [0.02, 2.14, 33.75], [0.02, 0.19, 33.75], [1.82, 0.19, 32.7], [0.02, 0.19, 31.65], [1.82, 2.11, 30.74], [1.82, 0.15, 30.77], [0.02, 0.06, 29.76], [1.82, 0.0, 28.73], [0.06, 1.76, 27.89], [0.03, 15.56, 27.91], [1.84, 0.03, 26.61], [0.02, 11.89, 50.42], [1.82, 13.84, 49.41], [1.82, 11.89, 49.37], [0.02, 11.89, 48.33], [1.81, 11.89, 47.3], [0.02, 13.85, 46.26], [0.02, 11.89, 46.26], [1.82, 11.89, 45.24], [0.02, 11.89, 44.19], [1.82, 13.84, 43.15], [1.82, 11.89, 43.15], [0.02, 11.89, 42.11], [1.82, 11.89, 41.06], [0.02, 13.84, 40.02], [0.02, 11.89, 40.02], [1.82, 11.89, 38.97], [0.02, 11.89, 37.92], [1.82, 13.84, 36.88], [1.82, 11.89, 36.88], [0.02, 11.89, 35.84], [1.82, 11.89, 34.79], [0.02, 13.84, 33.75], [0.02, 11.89, 33.75], [1.82, 11.89, 32.7], [0.02, 11.89, 31.65], [1.82, 13.79, 30.66], [1.82, 11.84, 30.56], [0.02, 11.59, 29.52], [1.82, 12.14, 28.36], [0.03, 13.78, 27.81], [0.02, 11.92, 27.26], [1.82, 11.1, 26.43], [0.02, 7.99, 50.42], [1.82, 9.94, 49.41], [1.82, 7.99, 49.37], [0.02, 7.99, 48.33], [1.81, 7.99, 47.3], [0.02, 9.94, 46.26], [0.02, 7.99, 46.26], [1.82, 7.99, 45.24], [0.02, 7.99, 44.19], [1.82, 9.94, 43.15], [1.82, 7.99, 43.15], [0.02, 7.99, 42.11], [1.82, 7.99, 41.06], [0.02, 9.94, 40.02], [0.02, 7.99, 40.02], [1.82, 7.99, 38.97], [0.02, 7.99, 37.92], [1.82, 9.94, 36.88], [1.82, 7.99, 36.88], [0.02, 7.99, 35.84], [1.82, 7.99, 34.79], [0.02, 9.94, 33.75], [0.02, 7.99, 33.75], [1.82, 7.99, 32.7], [0.02, 7.99, 31.65], [1.82, 9.91, 30.72], [1.82, 7.98, 30.62], [0.01, 7.74, 29.52], [1.8, 8.59, 28.49], [0.04, 9.92, 27.11], [3.59, 7.97, 27.53], [1.83, 6.82, 27.38], [0.02, 4.09, 50.42], [1.82, 6.04, 49.41], [1.82, 4.09, 49.37], [0.02, 4.09, 48.33], [1.81, 4.09, 47.3], [0.02, 6.04, 46.26], [0.02, 4.09, 46.26], [1.82, 4.09, 45.24], [0.02, 4.09, 44.19], [1.82, 6.04, 43.15], [1.82, 4.09, 43.15], [0.02, 4.09, 42.11], [1.82, 4.09, 41.06], [0.02, 6.04, 40.02], [0.02, 4.09, 40.02], [1.82, 4.09, 38.97], [0.02, 4.09, 37.92], [1.82, 6.04, 36.88], [1.82, 4.09, 36.88], [0.02, 4.09, 35.84], [1.82, 4.09, 34.79], [0.02, 6.04, 33.75], [0.02, 4.09, 33.75], [1.82, 4.09, 32.7], [0.02, 4.09, 31.65], [1.82, 6.05, 30.68], [1.83, 4.12, 30.64], [0.04, 4.37, 29.47], [1.84, 3.57, 28.75], [0.44, 5.08, 26.25], [0.08, 3.57, 27.5], [1.9, 3.41, 26.79]], "relaxed_positions_A": [[3.6, 2.11, 7.52], [1.8, 0.98, 7.18], [1.8, 3.43, 7.24], [1.8, 15.16, 8.79], [0.0, 0.75, 9.04], [3.59, 3.39, 9.07], [0.0, 2.55, 11.01], [1.8, 1.6, 11.0], [1.8, 4.19, 10.85], [1.8, 0.0, 12.69], [0.0, 1.04, 12.69], [0.0, 3.64, 12.69], [0.0, 2.6, 14.49], [1.8, 1.56, 14.49], [1.8, 4.16, 14.49], [1.8, 0.0, 16.29], [0.0, 1.04, 16.29], [0.0, 3.64, 16.29], [0.0, 2.6, 18.08], [1.8, 1.56, 18.08], [1.8, 4.16, 18.08], [1.8, 0.0, 19.88], [0.0, 1.04, 19.88], [0.0, 3.64, 19.88], [0.01, 2.58, 21.63], [1.8, 1.56, 21.7], [1.78, 4.17, 21.66], [1.82, 15.46, 23.57], [0.03, 1.04, 23.62], [3.56, 3.66, 23.38], [0.05, 2.58, 25.09], [1.83, 1.61, 25.55], [1.73, 4.08, 25.19], [3.6, 7.31, 7.52], [1.8, 6.18, 7.18], [1.8, 8.63, 7.24], [1.8, 4.76, 8.79], [0.0, 5.95, 9.04], [3.59, 8.59, 9.07], [0.0, 7.75, 11.01], [1.8, 6.8, 11.0], [1.8, 9.39, 10.85], [1.8, 5.2, 12.69], [0.0, 6.24, 12.69], [0.0, 8.84, 12.69], [0.0, 7.8, 14.49], [1.8, 6.76, 14.49], [1.8, 9.36, 14.49], [1.8, 5.2, 16.29], [0.0, 6.24, 16.29], [0.0, 8.84, 16.29], [0.0, 7.8, 18.08], [1.8, 6.76, 18.08], [1.8, 9.36, 18.08], [1.8, 5.2, 19.88], [0.0, 6.24, 19.88], [0.0, 8.84, 19.88], [3.58, 7.84, 21.7], [1.78, 6.77, 21.74], [1.81, 9.34, 21.68], [1.77, 5.19, 23.48], [3.55, 6.24, 23.63], [3.62, 8.85, 23.54], [3.45, 7.83, 25.4], [1.7, 6.7, 25.54], [1.87, 9.43, 25.48], [3.6, 12.51, 7.52], [1.8, 11.38, 7.18], [1.8, 13.83, 7.24], [1.8, 9.96, 8.79], [0.0, 11.15, 9.04], [3.59, 13.79, 9.07], [0.0, 12.95, 11.01], [1.8, 12.0, 11.0], [1.8, 14.59, 10.85], [1.8, 10.4, 12.69], [0.0, 11.44, 12.69], [0.0, 14.04, 12.69], [0.0, 13.0, 14.49], [1.8, 11.96, 14.49], [1.8, 14.56, 14.49], [1.8, 10.4, 16.29], [0.0, 11.44, 16.29], [0.0, 14.04, 16.29], [0.0, 13.0, 18.08], [1.8, 11.96, 18.08], [1.8, 14.56, 18.08], [1.8, 10.4, 19.88], [0.0, 11.44, 19.88], [0.0, 14.04, 19.88], [0.0, 12.97, 21.65], [1.8, 11.97, 21.6], [1.81, 14.58, 21.69], [1.81, 10.34, 23.55], [0.01, 11.41, 23.37], [0.02, 14.08, 23.42], [0.0, 12.9, 25.16], [1.8, 11.98, 24.89], [1.82, 14.4, 25.3], [0.04, 0.17, 50.49], [1.84, 2.13, 49.48], [1.83, 0.17, 49.43], [0.03, 0.17, 48.4], [1.83, 0.18, 47.37], [0.04, 2.13, 46.33], [0.04, 0.18, 46.33], [1.83, 0.18, 45.31], [0.04, 0.18, 44.26], [1.83, 2.13, 43.22], [1.83, 0.18, 43.22], [0.04, 0.18, 42.17], [1.83, 0.18, 41.12], [0.04, 2.13, 40.08], [0.04, 0.18, 40.08], [1.83, 0.18, 39.04], [0.04, 0.18, 37.99], [1.83, 2.13, 36.95], [1.83, 0.18, 36.95], [0.04, 0.18, 35.9], [1.83, 0.18, 34.85], [0.04, 2.13, 33.81], [0.04, 0.18, 33.81], [1.83, 0.18, 32.77], [0.04, 0.18, 31.72], [1.85, 2.06, 30.69], [1.83, 0.12, 30.81], [0.04, -0.0, 29.81], [1.84, 0.02, 28.78], [0.07, 1.78, 27.95], [0.03, 15.58, 27.94], [1.83, 0.05, 26.65], [0.04, 11.87, 50.49], [1.84, 13.83, 49.48], [1.83, 11.88, 49.43], [0.03, 11.88, 48.4], [1.83, 11.88, 47.37], [0.04, 13.83, 46.33], [0.04, 11.88, 46.33], [1.83, 11.88, 45.31], [0.04, 11.88, 44.26], [1.83, 13.83, 43.22], [1.83, 11.88, 43.22], [0.04, 11.88, 42.17], [1.83, 11.88, 41.12], [0.04, 13.83, 40.08], [0.04, 11.88, 40.08], [1.83, 11.88, 39.04], [0.04, 11.88, 37.99], [1.83, 13.83, 36.95], [1.83, 11.88, 36.95], [0.04, 11.88, 35.9], [1.83, 11.88, 34.85], [0.04, 13.83, 33.81], [0.04, 11.88, 33.81], [1.83, 11.88, 32.77], [0.04, 11.88, 31.72], [1.83, 13.78, 30.69], [1.83, 11.8, 30.59], [0.03, 11.59, 29.57], [1.82, 12.16, 28.36], [0.03, 13.8, 27.78], [0.01, 11.95, 27.23], [1.81, 11.14, 26.42], [0.04, 7.97, 50.49], [1.84, 9.93, 49.48], [1.83, 7.98, 49.43], [0.03, 7.98, 48.4], [1.83, 7.98, 47.37], [0.04, 9.93, 46.33], [0.04, 7.98, 46.33], [1.83, 7.98, 45.31], [0.04, 7.98, 44.26], [1.83, 9.93, 43.22], [1.83, 7.98, 43.22], [0.04, 7.98, 42.17], [1.83, 7.98, 41.12], [0.04, 9.93, 40.08], [0.04, 7.98, 40.08], [1.83, 7.98, 39.04], [0.04, 7.98, 37.99], [1.83, 9.93, 36.95], [1.83, 7.98, 36.95], [0.04, 7.98, 35.9], [1.83, 7.98, 34.85], [0.04, 9.93, 33.81], [0.04, 7.98, 33.81], [1.83, 7.98, 32.77], [0.04, 7.98, 31.72], [1.83, 9.88, 30.8], [1.82, 7.95, 30.65], [-0.0, 7.66, 29.53], [1.8, 8.67, 28.63], [-0.01, 9.93, 27.07], [3.56, 8.01, 27.52], [1.76, 7.02, 27.35], [0.04, 4.07, 50.49], [1.84, 6.03, 49.48], [1.83, 4.08, 49.43], [0.03, 4.07, 48.4], [1.83, 4.08, 47.37], [0.04, 6.03, 46.33], [0.04, 4.08, 46.33], [1.83, 4.08, 45.31], [0.04, 4.08, 44.26], [1.83, 6.03, 43.22], [1.83, 4.08, 43.22], [0.04, 4.08, 42.17], [1.83, 4.08, 41.12], [0.04, 6.03, 40.08], [0.04, 4.08, 40.08], [1.83, 4.08, 39.04], [0.04, 4.08, 37.99], [1.83, 6.03, 36.95], [1.83, 4.08, 36.95], [0.04, 4.08, 35.9], [1.83, 4.08, 34.85], [0.04, 6.03, 33.81], [0.04, 4.08, 33.81], [1.83, 4.08, 32.77], [0.04, 4.08, 31.72], [1.83, 5.99, 30.7], [1.86, 4.04, 30.67], [0.09, 3.79, 29.62], [1.91, 4.21, 28.6], [0.56, 5.09, 26.31], [0.08, 3.6, 27.52], [1.88, 3.18, 26.85]], "largest_force_eV_per_A": 0.072}, "notes_on_the_results": {"warnings": ["The joined cell has rearranged, moving an atom of Li in Li₃N by 1.6 Å, and another search could end elsewhere.", "The crystals have begun to react or mix, and the values include that. These atoms have lost at least half of their shortest bonds to their own crystal, and are bonded to the other: 1 Li of Li₃N (from N to O)."]}, "run_times": ["structure search with the learned potential PET-MAD and D3 (227 atoms): 890 s on 16 vCPUs (AMD EPYC).", "r²SCAN+rVV10 potentials and edges of a bulk crystal in our DFT code, 2 runs (4 to 6 atoms): 4 s each on 16 vCPUs (AMD EPYC).", "HSE06 band edges of a bulk crystal in our DFT code, 2 runs (4 to 6 atoms): 6 s each on 16 vCPUs (AMD EPYC).", "r²SCAN+rVV10 relaxation of a slab in our DFT code, 3 runs (99 to 227 atoms): 42 to 729 s each on 16 vCPUs (AMD EPYC, Intel Xeon).", "r²SCAN+rVV10 single point of a slab in our DFT code, 3 runs (99 to 227 atoms): 58 to 182 s each on 16 vCPUs (AMD EPYC, Intel Xeon)."]}